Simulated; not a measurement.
{"series": "Ordered monolayers: R–OH → RO* + H*; bare β-Ga₂O₃(010), rebuilt into ridges; 1.46 molecules per nm²", "what_changes": "the tail", "about": "These values are gathered from the members' own records, and the series may have further members that aren't given here. A pair of members is compared in the methods that have both. The methods disagree on it if two put it in opposite orders, each by more than any stated margin, and it's otherwise too close to tell if one is within that margin. Signs are counted likewise. A percentage is null where the mean size is within the margin. Agreement between methods doesn't show that they're right.", "quantities": [{"quantity": "the energy of the equation, per molecule, in eV", "methods_and_checks": ["Plane-wave PAW DFT in VASP 6.6.1, at 0 K with no vibrations. rev-vdW-DF2 relaxed the structures, and r²SCAN+rVV10, optB88-vdW and BEEF-vdW are single points on those. These calculations missed our marks against measured monolayers, as their changes of work function are off by 69 to 87%, mostly too negative, and their energies are unchecked. A second, harder search of 55 random layers found a packing over 0.1 eV lower for 3 of them, by up to 0.3 eV (16%). It moved their changes of work function, which depend strongly on the packing, by about 0.14 eV (12%) on average, and by up to 1.6 eV."], "members": [{"member": "R = butyl", "note": "One of the face's Ga has moved by 1.2 Å under the layer, and the values include that change of the face.", "rev-vdW-DF2": -2.3, "r²SCAN+rVV10": -2.67, "optB88-vdW": -2.51, "BEEF-vdW": -1.85}, {"member": "R = phenyl", "note": "One of the face's Ga has moved by 1.2 Å under the layer, and the values include that change of the face.", "rev-vdW-DF2": -2.29, "r²SCAN+rVV10": -2.67, "optB88-vdW": -2.51, "BEEF-vdW": -1.84}, {"member": "R = octyl", "note": "One of the face's Ga has moved by 1.2 Å under the layer, and the values include that change of the face.", "rev-vdW-DF2": -2.57, "r²SCAN+rVV10": -2.99, "optB88-vdW": -2.91, "BEEF-vdW": -2.03}, {"member": "R = 1H,1H,2H,2H-perfluorodecyl", "note": "One of the face's Ga has moved by 1.2 Å under the layer, and the values include that change of the face.", "rev-vdW-DF2": -2.65, "r²SCAN+rVV10": -3.24, "optB88-vdW": -3.21, "BEEF-vdW": -2.26}, {"member": "R = dodecyl", "note": "One of the face's Ga has moved by 1.2 Å under the layer, and the values include that change of the face.", "rev-vdW-DF2": -2.87, "r²SCAN+rVV10": -3.29, "optB88-vdW": -3.33, "BEEF-vdW": -2.27}, {"member": "R = octadecyl", "note": "One of the face's Ga has moved by 1.2 Å under the layer, and the values include that change of the face.", "rev-vdW-DF2": -3.35, "r²SCAN+rVV10": -3.77, "optB88-vdW": -4.03, "BEEF-vdW": -2.71}], "agreement": {"margin": 0.1, "all methods": {"on_each_member's_sign": {"agree": 6, "disagree": 0}, "on_each_pair's_order": {"agree": 12, "disagree": 0, "too_close_to_tell": 3}}, "r²SCAN+rVV10 against rev-vdW-DF2": {"on_each_member's_sign": {"agree": 6, "disagree": 0}, "on_each_pair's_order": {"agree": 12, "disagree": 0, "too_close_to_tell": 3}, "mean_difference": -0.433, "mean_absolute_difference_as_percent_of_the_mean_size": 16.2, "mean_absolute_difference_in_changes_between_members_as_percent_of_their_mean_size": 17.2}, "optB88-vdW against rev-vdW-DF2": {"on_each_member's_sign": {"agree": 6, "disagree": 0}, "on_each_pair's_order": {"agree": 13, "disagree": 0, "too_close_to_tell": 2}, "mean_difference": -0.412, "mean_absolute_difference_as_percent_of_the_mean_size": 15.4, "mean_absolute_difference_in_changes_between_members_as_percent_of_their_mean_size": 49.2}, "BEEF-vdW against rev-vdW-DF2": {"on_each_member's_sign": {"agree": 6, "disagree": 0}, "on_each_pair's_order": {"agree": 12, "disagree": 0, "too_close_to_tell": 3}, "mean_difference": 0.512, "mean_absolute_difference_as_percent_of_the_mean_size": 19.2, "mean_absolute_difference_in_changes_between_members_as_percent_of_their_mean_size": 25.2}}}, {"quantity": "the change of work function, in eV", "methods_and_checks": ["Plane-wave PAW DFT in VASP 6.6.1, at 0 K with no vibrations. rev-vdW-DF2 relaxed the structures, and r²SCAN+rVV10, optB88-vdW and BEEF-vdW are single points on those. These calculations missed our marks against measured monolayers, as their changes of work function are off by 69 to 87%, mostly too negative, and their energies are unchecked. A second, harder search of 55 random layers found a packing over 0.1 eV lower for 3 of them, by up to 0.3 eV (16%). It moved their changes of work function, which depend strongly on the packing, by about 0.14 eV (12%) on average, and by up to 1.6 eV."], "members": [{"member": "R = butyl", "note": "One of the face's Ga has moved by 1.2 Å under the layer, and the values include that change of the face.", "rev-vdW-DF2": -1.26, "r²SCAN+rVV10": -1.29, "optB88-vdW": -1.26, "BEEF-vdW": -1.25}, {"member": "R = phenyl", "note": "One of the face's Ga has moved by 1.2 Å under the layer, and the values include that change of the face.", "rev-vdW-DF2": -1.33, "r²SCAN+rVV10": -1.35, "optB88-vdW": -1.33, "BEEF-vdW": -1.31}, {"member": "R = octyl", "note": "One of the face's Ga has moved by 1.2 Å under the layer, and the values include that change of the face.", "rev-vdW-DF2": -1.28, "r²SCAN+rVV10": -1.32, "optB88-vdW": -1.28, "BEEF-vdW": -1.27}, {"member": "R = 1H,1H,2H,2H-perfluorodecyl", "note": "One of the face's Ga has moved by 1.2 Å under the layer, and the values include that change of the face.", "rev-vdW-DF2": -0.92, "r²SCAN+rVV10": -0.95, "optB88-vdW": -0.93, "BEEF-vdW": -0.93}, {"member": "R = dodecyl", "note": "One of the face's Ga has moved by 1.2 Å under the layer, and the values include that change of the face.", "rev-vdW-DF2": -1.34, "r²SCAN+rVV10": -1.37, "optB88-vdW": -1.34, "BEEF-vdW": -1.31}, {"member": "R = octadecyl", "note": "One of the face's Ga has moved by 1.2 Å under the layer, and the values include that change of the face.", "rev-vdW-DF2": -1.3, "r²SCAN+rVV10": -1.34, "optB88-vdW": -1.3, "BEEF-vdW": -1.29}], "agreement": {"margin": 0.3, "all methods": {"on_each_member's_sign": {"agree": 6, "disagree": 0}, "on_each_pair's_order": {"agree": 5, "disagree": 0, "too_close_to_tell": 10}}, "r²SCAN+rVV10 against rev-vdW-DF2": {"on_each_member's_sign": {"agree": 6, "disagree": 0}, "on_each_pair's_order": {"agree": 5, "disagree": 0, "too_close_to_tell": 10}, "mean_difference": -0.0317, "mean_absolute_difference_as_percent_of_the_mean_size": 2.6, "mean_absolute_difference_in_changes_between_members_as_percent_of_their_mean_size": null}, "optB88-vdW against rev-vdW-DF2": {"on_each_member's_sign": {"agree": 6, "disagree": 0}, "on_each_pair's_order": {"agree": 5, "disagree": 0, "too_close_to_tell": 10}, "mean_difference": -0.00167, "mean_absolute_difference_as_percent_of_the_mean_size": 0.1, "mean_absolute_difference_in_changes_between_members_as_percent_of_their_mean_size": null}, "BEEF-vdW against rev-vdW-DF2": {"on_each_member's_sign": {"agree": 6, "disagree": 0}, "on_each_pair's_order": {"agree": 5, "disagree": 0, "too_close_to_tell": 10}, "mean_difference": 0.0117, "mean_absolute_difference_as_percent_of_the_mean_size": 1.2, "mean_absolute_difference_in_changes_between_members_as_percent_of_their_mean_size": null}}}]}